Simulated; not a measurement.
{"formula": "La4Cu2Sn5", "space_group": "C2/m", "property": "plasma frequency and Fermi velocity", "method": {"name": "r²SCAN", "program": "The DFT code and BoltzTraP2 26.3.1", "known_error": "In our tests on 28 metals, its plasma frequencies missed the measured ones by 13% in the median and were mostly too high, most of all in the magnets Fe and FeSn, at 1.7 and 2.6 times the measured."}, "notes": ["BoltzTraP2 interpolated the bands from 11845 irreducible k-points. The sums over the Fermi surface are at 300 K, without spin–orbit coupling. The plasma frequency is Drude's, unscreened. All electrons are taken to have one mean free path λ, which isn't calculated. Correlations that make electrons heavier are left out."], "structure": {"cell": {"a": 14.793, "b": 4.674, "c": 11.231, "beta": 130.16}, "sites": [["La", "4i", 0.065, 0, 0.7247], ["La", "4i", 0.3329, 0, 0.7143], ["Cu", "4i", 0.2351, 0, 0.1399], ["Sn", "2a", 0, 0, 0], ["Sn", "4i", 0.3541, 0, 0.0224], ["Sn", "4i", 0.3762, 0, 0.4478]], "relaxed_in": "r²SCAN", "starting_structure": "a guess, made by putting other elements into another crystal's structure, and relaxing or resizing it with learned potentials"}, "values": {"plasma_frequency_eV": 1.9, "rms_fermi_velocity_1e5_m_per_s": 3.16, "resistivity_times_mean_free_path_1e-16_ohm_m2": 51.7, "lowest_plasma_frequency_eV": 1.06, "highest_plasma_frequency_eV": 2.37, "resistivity_times_mean_free_path_along_best_axis_1e-16_ohm_m2": 35.1, "resistivity_times_mean_free_path_along_worst_axis_1e-16_ohm_m2": 113}, "ground_state": {"method": "r²SCAN", "program": "dft", "energy_above_hull_meV_per_atom": 5, "magnetic_order": "none"}, "notes_on_the_results": {"notes": ["The plasma frequency is 2.37 eV at 8° from a, 2.01 along b and 1.06 at 8° from the normal to the ab plane, with a root mean square of 1.90. On their own k-mesh, these sums have 0.37 states per eV and atom at the Fermi level.", "The resistivity times λ is 35.1 × 10⁻¹⁶ Ω m² at 11° from a, 48.4 along b and 113 at 11° from the normal to the ab plane, with a harmonic mean of 51.7."]}, "run_times": {"this_property": ["r²SCAN single point with band energies, 20 runs (11 atoms, 180 k-points): from 18 s (bands at 86 k-points) to 76 s (bands at 1,481 k-points) on 16 vCPUs (AMD EPYC), summing to 19 min.", "BoltzTraP2, band interpolation and Boltzmann transport, 4 runs (11 atoms, 6 bands): from 2 s (86 irreducible k-points) to 8 s (1,453 irreducible k-points) on 4 vCPUs (AMD EPYC), summing to 16 s.", "BoltzTraP2, band interpolation and Boltzmann transport, 2 runs (11 atoms, 6 bands): 61 s (3,989 irreducible k-points) and 6.8 min (11,845 irreducible k-points) on 32 vCPUs (AMD EPYC).", "Together these used 9.3 vCPU-hours."]}}